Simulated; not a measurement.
{"reaction": "Cu(Me-amd) + AlCl3 → CuCl + Al(Me-amd)Cl2", "what": "Exchange of ligands in the gas: Me-amd on Cu changes places with Cl on the Al of AlCl3.", "abbreviations": {"Me-amd": "N,N'-dimethylacetamidinate, C4H9N2"}, "about": "One reaction of two uncharged molecules in the gas. The first is a precursor for atomic layer or chemical vapour deposition, a fragment of one or the product of its earlier exchanges, and the other a co-reactant, etchant, by-product or radical that it may meet. Such reactions run where doses overlap, and are only analogues of those on a surface. The reaction was listed by rule, so the same pair may react faster in another way, and its molecules may never have been made. Each is taken as a monomer, though some, such as BH3 and many of Al's, dimerise. Formulas show which atoms are joined, and no multiple bonds.", "method": {"program": "PySCF 2.15.1, in Gaussian basis sets with density fitting. Elements beyond Kr have scalar-relativistic core potentials, and lighter ones no relativity.", "search": "The learned potential OrbMol-v2 searched each molecule's shapes, conformers and spins. It sought the path from random guesses with the bonds half made, and by drawing the free molecules together, and followed each saddle down on both sides. Isomers of one complex are taken to interconvert freely.", "structures": "The lowest few forms of each molecule and the lowest path's saddles were relaxed in ωB97X-D3(BJ), in def2-TZVP with def2-SVP on C and H. So were that path's intermediates, and the reactants' complex and the deepest one where the potential binds them by over 34 kJ/mol, in one whole spin. That functional also gave the harmonic vibrations (by finite differences), the dipoles, the Mayer bond orders and the Hirshfeld charges, whose free atoms are spherical, spin-restricted Hartree–Fock ones.", "energies": "Single points on those structures in def2-TZVPD, with no counterpoise correction. ωB97M-V is the main method, and each molecule has the spin that is lowest in it. Open shells are unrestricted, and so is a singlet saddle, pair's complex or molecule with a partly filled d shell, where ωB97X-D3(BJ) finds that lower. Those states were tested for stability only in that functional, from which the others start. The d⁰ molecules of Cr, Ru and Os were tested too, unless a doubt says otherwise, but are taken as open shells only where all four functionals prefer that by 8 kJ/mol or more, since exact exchange favours it. Other singlet molecules are restricted and untested. r²SCAN has no exact exchange, and usually puts barriers too low. Spin–orbit coupling is left out, but for the levels of free O, OH and halogen atoms, which are from separate first-order PBE0 runs in our DFT code.", "CCSD(T)": "On restricted Hartree–Fock orbitals with a frozen core, in def2-TZVPP, plus MP2's change on going to def2-QZVPP. It isn't extrapolated to a complete basis. Transition metals' outer s and p shells, and the d shells of Ga to Br and In to I, are correlated in these valence bases with no counterpoise correction, which overbinds their saddles and complexes (by up to 26 kJ/mol, or 39%, in a few tests in MP2).", "thermal_terms": "Ideal gases at 1 bar, of rigid rotors with unscaled harmonic vibrations, each in one conformer. The entropy of modes under about 100 cm⁻¹ is damped by Grimme's formula. All the methods share these terms.", "rates": "Transition-state theory from the free reactants over each saddle, with Eckart's tunnelling. That is in series with their meeting, as hard spheres 5 Å across, and with the products' parting, by detailed balance with such a meeting (or for a single product, with its falling apart at kT/h). They're forward rates, in the limit of high pressure, with any complex in a steady state. An error of 10 kJ/mol changes one eightfold at 300 °C. The shared entropies' error can be tenfold too, and isn't in the spread."}, "known_errors": ["Against measurements on small molecules, ωB97M-V missed three of our five marks. Its reaction enthalpies are off by 7 kJ/mol on average (8%) in 27 cases with no transition metal, which passed, and by 20 (24%) in 14 with one, which missed. Its 16 rates of abstraction are off threefold on average, which passed. Its 12 other rates are off twentyfold, and their changes between like cases by 106%, which missed. The worst are its only two of transition metals: Ti(NMe2)4 with NH3 is ten million times too slow, for no known reason, and Fe(CO)4 with H2, which changes spin, 20,000 times too fast. Its 20 activation energies are off by 7 kJ/mol (42%), which missed. In that order CCSD(T), which lacks that Ti case, is off by 6%, 16%, elevenfold, eightfold and 21%. Four more cases have no calculated rate. Nearly all the rates are of silanes and germanes, and none is of Mo, W, Ru, Rh or Ir, nor of an exchange between centres, a silylation, an addition to an oxo or a transfer of O.", "In 47 random cases with a rate, most of them small, a separate search from other random starts gave one over ten times higher in 1 (2%), by 300,000 times, and over ten times lower in 2.", "DFT refines only the potential's lowest saddle for a stage, unless that fails. "], "molecules": {"Cu(Me-amd)": {"spin": "singlet", "reacting_bonds": ["Cu–N 2.03 Å, order 0.47; summed over that group's 2 donor atoms, 0.94"], "charges_e": ["Cu +0.38"], "dipole_D": 0.59, "symmetry_number": 1}, "AlCl3": {"spin": "singlet", "reacting_bonds": ["Al–Cl 2.07 Å, order 1.27"], "charges_e": ["Al +0.54"], "dipole_D": 0.0, "symmetry_number": 6}, "CuCl": {"spin": "singlet", "reacting_bonds": ["Cu–Cl 2.08 Å, order 0.94"], "charges_e": ["Cu +0.42"], "dipole_D": 5.57, "symmetry_number": 1}, "Al(Me-amd)Cl2": {"spin": "singlet", "reacting_bonds": ["Al–N 1.90 Å, order 0.73; summed over that group's 2 donor atoms, 1.46"], "charges_e": ["Al +0.46"], "dipole_D": 6.82, "symmetry_number": 2}}, "reaction_enthalpy_at_298_K_kJ_mol": {"ωB97M-V": -145.9, "PW6B95-D3(BJ)": -146.0, "PBE0-D3(BJ)": -147.6, "r²SCAN-D4": -136.7, "CCSD(T)": -128.9, "range": "18.7 kJ/mol, 13% of their mean size", "signs": "agree"}, "of_which_zero_point_kJ_mol": 3.6, "reaction_entropy_at_298_K_J_mol_K": -18.6, "ωB97M-V_reaction_free_energy_at_1_bar_kJ_mol": {"100 °C": -138.3, "200 °C": -135.3, "300 °C": -132.1, "400 °C": -128.9}, "paths": [{"whole_spin": "singlet", "tries": 64, "path": "The lowest found. A lower one may exist.", "stages": [{"no_barrier": "On the potential the free reactants can fall together into an intermediate with both the old and the new bonds with no barrier. ωB97X-D3(BJ) single points at 24 places on that approach, from +2 to -345 kJ/mol over those molecules in their lowest spins, show none over 4 kJ/mol, though one between two of them wouldn't show, and that functional and basis tend to bind more than ωB97M-V does."}, {"saddle_between": "an intermediate with both the old and the new bonds and the products' complex, by descents on the potential, whose saddle is like this one", "imaginary_mode_cm-1": "122i", "enthalpy_over_the_free_reactants_at_298_K_kJ_mol": {"ωB97M-V": -229.5, "PW6B95-D3(BJ)": -236.9, "PBE0-D3(BJ)": -233.4, "r²SCAN-D4": -232.1, "range": "7.4 kJ/mol, 3% of their mean size", "signs": "agree"}, "of_which_zero_point_kJ_mol": 5.9, "entropy_at_298_K_J_mol_K": -188.8, "parting": ["Cu–N 2.07 Å, order 0.36", "Al–Cl 2.26 Å, order 0.76"], "forming": ["Cu–Cl 2.33 Å, order 0.46", "Al–N 1.93 Å, order 0.73; summed over that group's 2 donor atoms, 1.01"], "other_bonds_between_the_two": ["Cu–Al 2.47 Å, order 0.14", "Cu–Cl 2.46 Å, order 0.33"], "charge_on_the_first_reactants_atoms_e": 0.36, "structure_Å": "Cu 0.00 0.00 0.00; C 0.04 -2.92 0.15; H -0.63 -3.12 -0.71; H 1.04 -2.68 -0.25; H 0.14 -3.85 0.73; N -0.40 -1.79 0.96; C -1.38 -1.95 1.87; C -2.44 -3.01 1.79; H -2.46 -3.51 0.81; H -3.43 -2.57 1.98; H -2.27 -3.78 2.57; N -1.28 -1.10 2.86; C -2.27 -0.92 3.89; H -3.16 -0.39 3.52; H -2.59 -1.88 4.33; H -1.83 -0.31 4.69; Al 0.37 -0.21 2.44; Cl -0.58 1.64 1.54; Cl 2.19 -0.18 1.12; Cl 1.20 0.03 4.38"}], "lowest_complexes_found": [{"what": "an intermediate with both the old and the new bonds", "enthalpy_over_the_free_reactants_at_298_K_kJ_mol": {"ωB97M-V": -298.0, "PW6B95-D3(BJ)": -300.2, "PBE0-D3(BJ)": -302.0, "r²SCAN-D4": -309.5, "range": "11.5 kJ/mol, 4% of their mean size", "signs": "agree"}, "entropy_at_298_K_J_mol_K": -186.2, "parting": ["Cu–N 1.91 Å, order 0.62", "Al–Cl 2.26 Å, order 0.71"], "forming": ["Cu–Cl 2.21 Å, order 0.60", "Al–N 1.88 Å, order 0.83"], "charge_on_the_first_reactants_atoms_e": 0.3}]}], "rates": {"°C": [100, 200, 300, 400], "log10_rate_constant_cm3_per_molecule_and_s": {"ωB97M-V": [-9.6, -9.5, -9.5, -9.5], "PW6B95-D3(BJ)": [-9.6, -9.5, -9.5, -9.5], "PBE0-D3(BJ)": [-9.6, -9.5, -9.5, -9.5], "r²SCAN-D4": [-9.6, -9.5, -9.5, -9.5], "range": [0.0, 0.0, 0.0, 0.0]}, "ωB97M-V_log10_chance_per_collision": [0.0, 0.0, 0.0, 0.0], "ωB97M-V_limited_at_300_°C_by": "the reactants' meeting, so this is only a ceiling, and the need to line up can make the real rate far lower", "ωB97M-V_tunnelling_factor_at_the_highest_saddle": [1.0, 1.0, 1.0, 1.0]}, "doubts": ["Some of these results are doubtful; see the notes after them."], "notes_on_the_results": {"doubts": ["Its highest saddle lies below the free reactants in electronic energy, where transition-state theory overstates the rate.", "At 100 °C and 1 bar a complex's free energy in ωB97M-V is 89 kJ/mol under both the free reactants' and the products'. So once collisions have cooled it the pair can be held there, and the products may come far more slowly than this rate, which counts only free reactants."]}, "run_times": ["search over shapes, conformers and spins, with the learned potential OrbMol-v2, 4 runs (2 to 18 atoms): 8 to 63 s each on 4 vCPUs (AMD EPYC).", "ωB97X-D3(BJ) relaxations and vibrations, and single points in four functionals, in PySCF, 2 runs (16 to 18 atoms): 1,085 to 1,350 s each on 8 vCPUs (AMD EPYC).", "ωB97X-D3(BJ) relaxations and vibrations, and single points in four functionals, in PySCF (4 atoms): 68 s on 4 vCPUs (AMD EPYC).", "ωB97X-D3(BJ) relaxations and vibrations, and single points in four functionals, in PySCF (2 atoms): 22 s on 16 vCPUs (AMD EPYC).", "search for a reaction's path, with the learned potential OrbMol-v2 (20 atoms): 828 s on 16 vCPUs (AMD EPYC).", "ωB97X-D3(BJ) single points along a path, in PySCF (20 atoms): 1,043 s on 16 vCPUs (Intel Xeon).", "ωB97X-D3(BJ) saddle search and vibrations, and single points in four functionals, in PySCF (20 atoms): 2,476 s on 16 vCPUs (AMD EPYC).", "ωB97X-D3(BJ) relaxation of a complex, its vibrations, and single points in four functionals, in PySCF (20 atoms): 2,155 s on 16 vCPUs (AMD EPYC).", "CCSD(T) in a triple-zeta basis, and MP2 in that and a quadruple-zeta one, in PySCF, 2 runs (16 to 18 atoms): 2,725 to 3,527 s each on 32 vCPUs (AMD EPYC, Intel Xeon).", "CCSD(T) in a triple-zeta basis, and MP2 in that and a quadruple-zeta one, in PySCF, 2 runs (2 to 4 atoms): 59 to 81 s each on 4 vCPUs (AMD EPYC)."]}